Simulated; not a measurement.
{"reaction": "InH2Cl + H2 → InH3 + HCl", "what": "Hydrogenolysis in the gas: one H of H2 takes the place of Cl on In, and that leaves with the other.", "about": "One reaction of two uncharged molecules in the gas. The first is a precursor for atomic layer or chemical vapour deposition, a fragment of one or the product of its earlier exchanges, and the other a co-reactant, etchant, by-product or radical that it may meet. Such reactions run where doses overlap, and are only analogues of those on a surface. The reaction was listed by rule, so the same pair may react faster in another way, and its molecules may never have been made. Each is taken as a monomer, though some, such as BH3 and many of Al's, dimerise. Formulas show which atoms are joined, and no multiple bonds.", "method": {"program": "PySCF 2.15.1, in Gaussian basis sets with density fitting. Elements beyond Kr have scalar-relativistic core potentials, and lighter ones no relativity.", "search": "The learned potential OrbMol-v2 searched each molecule's shapes, conformers and spins. It sought the path from random guesses with the bonds half made, and by drawing the free molecules together, and followed each saddle down on both sides. Isomers of one complex are taken to interconvert freely.", "structures": "The lowest few forms of each molecule and the lowest path's saddles were relaxed in ωB97X-D3(BJ), in def2-TZVP with def2-SVP on C and H. So were that path's intermediates, and the reactants' complex and the deepest one where the potential binds them by over 34 kJ/mol, in one whole spin. That functional also gave the harmonic vibrations (by finite differences), the dipoles, the Mayer bond orders and the Hirshfeld charges, whose free atoms are spherical, spin-restricted Hartree–Fock ones.", "energies": "Single points on those structures in def2-TZVPD, with no counterpoise correction. ωB97M-V is the main method, and each molecule has the spin that is lowest in it. Open shells are unrestricted, and so is a singlet saddle, pair's complex or molecule with a partly filled d shell, where ωB97X-D3(BJ) finds that lower. Those states were tested for stability only in that functional, from which the others start. The d⁰ molecules of Cr, Ru and Os were tested too, unless a doubt says otherwise, but are taken as open shells only where all four functionals prefer that by 8 kJ/mol or more, since exact exchange favours it. Other singlet molecules are restricted and untested. r²SCAN has no exact exchange, and usually puts barriers too low. Spin–orbit coupling is left out, but for the levels of free O, OH and halogen atoms, which are from separate first-order PBE0 runs in our DFT code.", "CCSD(T)": "On restricted Hartree–Fock orbitals with a frozen core, in def2-TZVPP, plus MP2's change on going to def2-QZVPP. It isn't extrapolated to a complete basis. Transition metals' outer s and p shells, and the d shells of Ga to Br and In to I, are correlated in these valence bases with no counterpoise correction, which overbinds their saddles and complexes (by up to 26 kJ/mol, or 39%, in a few tests in MP2).", "thermal_terms": "Ideal gases at 1 bar, of rigid rotors with unscaled harmonic vibrations, each in one conformer. The entropy of modes under about 100 cm⁻¹ is damped by Grimme's formula. All the methods share these terms.", "rates": "Transition-state theory from the free reactants over each saddle, with Eckart's tunnelling. That is in series with their meeting, as hard spheres 5 Å across, and with the products' parting, by detailed balance with such a meeting (or for a single product, with its falling apart at kT/h). They're forward rates, in the limit of high pressure, with any complex in a steady state. An error of 10 kJ/mol changes one eightfold at 300 °C. The shared entropies' error can be tenfold too, and isn't in the spread."}, "known_errors": ["Against measurements on small molecules, ωB97M-V missed three of our five marks. Its reaction enthalpies are off by 7 kJ/mol on average (8%) in 27 cases with no transition metal, which passed, and by 20 (24%) in 14 with one, which missed. Its 16 rates of abstraction are off threefold on average, which passed. Its 12 other rates are off twentyfold, and their changes between like cases by 106%, which missed. The worst are its only two of transition metals: Ti(NMe2)4 with NH3 is ten million times too slow, for no known reason, and Fe(CO)4 with H2, which changes spin, 20,000 times too fast. Its 20 activation energies are off by 7 kJ/mol (42%), which missed. In that order CCSD(T), which lacks that Ti case, is off by 6%, 16%, elevenfold, eightfold and 21%. Four more cases have no calculated rate. Nearly all the rates are of silanes and germanes, and none is of Mo, W, Ru, Rh or Ir, nor of an exchange between centres, a silylation, an addition to an oxo or a transfer of O.", "In 47 random cases with a rate, most of them small, a separate search from other random starts gave one over ten times higher in 1 (2%), by 300,000 times, and over ten times lower in 2.", "DFT refines only the potential's lowest saddle for a stage, unless that fails. "], "molecules": {"InH2Cl": {"spin": "singlet", "reacting_bonds": ["In–Cl 2.33 Å, order 0.96"], "charges_e": ["In +0.55"], "dipole_D": 2.86, "symmetry_number": 2}, "H2": {"spin": "singlet", "reacting_bonds": ["H–H 0.76 Å, order 1.00"], "dipole_D": 0.0, "symmetry_number": 2}, "InH3": {"spin": "singlet", "reacting_bonds": ["In–H 1.72 Å, order 0.96"], "charges_e": ["In +0.45"], "dipole_D": 0.0, "symmetry_number": 6}, "HCl": {"spin": "singlet", "reacting_bonds": ["H–Cl 1.28 Å, order 0.99"], "dipole_D": 1.26, "symmetry_number": 1}}, "reaction_enthalpy_at_298_K_kJ_mol": {"ωB97M-V": 110.8, "PW6B95-D3(BJ)": 116.9, "PBE0-D3(BJ)": 111.7, "r²SCAN-D4": 119.8, "CCSD(T)": 114.6, "range": "9.0 kJ/mol, 8% of their mean size", "signs": "agree"}, "of_which_zero_point_kJ_mol": 1.6, "reaction_entropy_at_298_K_J_mol_K": 9.3, "ωB97M-V_reaction_free_energy_at_1_bar_kJ_mol": {"100 °C": 107.4, "200 °C": 106.7, "300 °C": 106.3, "400 °C": 106.0}, "paths": [{"whole_spin": "singlet", "tries": 192, "path": "The lowest found. A lower one may exist.", "stages": [{"saddle_between": "the reactants' complex and the products' complex, by descents in DFT", "imaginary_mode_cm-1": "984i", "enthalpy_over_the_free_reactants_at_298_K_kJ_mol": {"ωB97M-V": 121.3, "PW6B95-D3(BJ)": 119.8, "PBE0-D3(BJ)": 106.2, "r²SCAN-D4": 104.5, "CCSD(T)": 123.6, "range": "19.1 kJ/mol, 17% of their mean size", "signs": "agree"}, "of_which_zero_point_kJ_mol": 5.9, "entropy_at_298_K_J_mol_K": -111.3, "parting": ["In–Cl 2.71 Å, order 0.41", "H–H 1.17 Å, order 0.30"], "forming": ["In–H 1.87 Å, order 0.59", "H–Cl 1.48 Å, order 0.56"], "other_bonds_between_the_two": ["In–H 2.13 Å, order 0.13"], "charge_on_the_first_reactants_atoms_e": 0.04, "structure_Å": "In 0.00 0.00 0.00; Cl -0.06 -2.02 1.81; H -0.88 -0.58 -1.33; H 0.00 1.41 0.94; H 1.62 -0.91 0.17; H 1.07 -1.57 0.96"}]}], "rates": {"°C": [100, 200, 300, 400], "log10_rate_constant_cm3_per_molecule_and_s": {"ωB97M-V": [-29.0, -25.3, -22.9, -21.2], "PW6B95-D3(BJ)": [-28.8, -25.2, -22.8, -21.1], "PBE0-D3(BJ)": [-27.3, -23.9, -21.8, -20.2], "r²SCAN-D4": [-26.9, -23.6, -21.5, -20.0], "CCSD(T)": [-29.3, -25.6, -23.1, -21.4], "range": [2.4, 2.0, 1.6, 1.4]}, "ωB97M-V_log10_chance_per_collision": [-20.2, -16.6, -14.2, -12.5], "ωB97M-V_limited_at_300_°C_by": "a saddle", "ωB97M-V_tunnelling_factor_at_the_highest_saddle": [1.8, 1.4, 1.3, 1.2]}, "run_times": ["search over shapes, conformers and spins, with the learned potential OrbMol-v2, 4 runs (2 to 4 atoms): 9 to 12 s each on 4 vCPUs (AMD EPYC, Intel Xeon).", "ωB97X-D3(BJ) relaxations and vibrations, and single points in four functionals, in PySCF, 4 runs (2 to 4 atoms): 8 to 42 s each on 4 vCPUs (AMD EPYC, Intel Xeon).", "search for a reaction's path, with the learned potential OrbMol-v2, 2 runs (6 atoms): 141 to 194 s each on 16 vCPUs (AMD EPYC, Intel Xeon).", "ωB97X-D3(BJ) saddle search and vibrations, and single points in four functionals, in PySCF (6 atoms): 231 s on 4 vCPUs (AMD EPYC).", "CCSD(T) in a triple-zeta basis, and MP2 in that and a quadruple-zeta one, in PySCF, 5 runs (2 to 6 atoms): 4 to 74 s each on 4 vCPUs (AMD EPYC, Intel Xeon)."]}